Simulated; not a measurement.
{"property": "how strain changes a point defect's energies", "host": "bixbyite In2O3", "formula": "In2O3", "defect": "As on a site of O", "symbol": "As_O", "method": "Plane-wave PAW DFT, in a supercell of 160 sites with one k-point away from Γ, Gaussian smearing of 0.01 eV and no symmetry, at 0 K and without vibrations, dispersion or spin–orbit coupling. Each charge starts from its own lowest site, structure and spin, which a search of many sites, rebonded shapes and random moves had found in r²SCAN and HSE06, without strain. HSE06 relaxed the atoms to 0.005 eV/Å without strain, and to 0.01 at each strain of the series. DD-r²SCAN and r²SCAN each moved the atoms again, without strain. Each method has its own lattice and elastic constants, and its cutoff's middle is 510 eV in HSE06, 570 eV in DD-r²SCAN and 570 eV in r²SCAN. DD-r²SCAN is a dielectric-dependent global hybrid on r²SCAN, whose 23.2% of exact exchange is the inverse of r²SCAN's optical permittivity. Each relaxed cell was searched for lower electronic states. A strained one starts from the unstrained structure and magnetic order, so another form may come lower under strain. Dipoles come from the stress less the perfect supercell's, averaged over the defect's own symmetry. Charged formation energies have Kumagai and Oba's correction, with r²SCAN's static permittivity and its slope in the strain. Their dipoles take the band edge's own slope, in place of the program's estimated offset.", "known_error": "Against measurements, and as a share of their mean size, HSE06 missed the volumes of 12 dopants in Si, Ge, GaAs and diamond by 20% on average, the pressure shifts of 16 levels in Si, Ge, GaAs and InP by 19%, and the traceless dipoles of 6 defects in Si and diamond by 26%, with every clear sign right. Most of those levels' shifts are largely the band's own. No other host was checked, and so no oxide or nitride.", "definitions": "Strain and stress are positive in tension. The conventional cell's a lies along x and its b in the plane of x and y, and tensors are listed as xx, yy, zz, yz, xz and xy. The elastic dipole is minus the formation energy's slope in the strain, with the atoms' chemical potentials fixed. The relaxation volume is that energy's slope in the pressure, where 1 Å³ is 6.24 meV/GPa. It's the crystal's change of volume at a fixed number of sites. An atom's listed neighbours are only its nearest, and may leave out bonds that are over about a tenth longer. A charged defect's values depend on where its electrons go, and have the Fermi level tied to the valence band's top unless they name the conduction band. Where a strain splits either edge, dipoles and slopes take its mean, while the series takes the highest valence state and the lowest conduction one. Under biaxial strain the crystal is a film on the named plane with a free face, and under uniaxial stress a bar along the named direction with free sides, both by linear elasticity. Slopes are for the printed orientation under each equivalent plane or direction. The series takes at each sign the one that lowers the energy most, as if the defect could turn. The values hold only for the printed form and its copies under the host's symmetry. Any form on an unlike site or along an unlike bond wasn't strained, though it can lie close in energy and have slopes of the other sign.", "notes": ["By the search it can also take the charge +3, +5 and +7, at which it wasn't strained."], "host_crystal": {"space_group": "Ia-3", "a_b_c_Å": {"HSE06": [10.139, 10.139, 10.139], "DD-r²SCAN": [10.079, 10.079, 10.079], "r²SCAN": [10.157, 10.157, 10.157]}, "volume_per_atom_Å3": {"HSE06": 13.03, "DD-r²SCAN": 12.8, "r²SCAN": 13.1}, "bulk_modulus_GPa": {"HSE06": 171, "DD-r²SCAN": 186, "r²SCAN": 169}, "elastic_constants_in_HSE06_GPa": {"C11": 260, "C12": 127, "C44": 67}, "band_gap_eV": {"HSE06": 2.64, "DD-r²SCAN": 3.67, "r²SCAN": 1.67}, "gap_under_pressure_meV_per_GPa": {"HSE06": 37.1, "DD-r²SCAN": 35.6, "r²SCAN": 33.7}, "dipole_to_add_per_unit_charge_for_the_conduction_band_in_HSE06_eV": [6.3, 6.3, 6.3, 0.0, 0.0, 0.0]}, "states": [{"charge": 1, "net_spin_μB": 0, "structure_in_HSE06": {"point_group_within_0.1_Å": "1", "in_words": "One As has 1 O at 1.86 Å, 1 In at 2.40 Å and 2 In at 2.58 Å, and lies 0.94 Å from a site of O, which in the perfect crystal has 4 neighbours at a mean 2.18 Å. The host's other largest moves are In by 0.62 Å and O by 0.34 Å.", "nearest_atoms_Å": ["As 0.00 0.00 0.00", "O 1.34 1.28 0.11", "In 0.33 0.40 -2.34", "In -2.19 0.51 1.26", "In 0.17 -2.21 1.33"]}, "Bader_charges_and_volumes_in_HSE06": "As -0.14 e and 21.7 Å³; the perfect host's In +1.97 e and 12.1 Å³; the perfect host's O -1.32 e and 13.6 Å³", "elastic_dipole_eV": {"HSE06": [15.5, 14.2, 28.9, 2.1, 3.4, -2.7], "DD-r²SCAN": [16.1, 14.9, 30.1, 2.2, 3.6, -2.9], "r²SCAN": [15.1, 14.0, 28.4, 1.8, 3.2, -2.6]}, "relaxation_volume_Å3": {"HSE06": 18.3, "DD-r²SCAN": 17.6, "r²SCAN": 18.2}, "relaxation_volume_with_the_Fermi_level_at_the_conduction_band_Å3": {"HSE06": 24.3, "DD-r²SCAN": 23.3, "r²SCAN": 23.6}, "slopes_of_the_formation_energy": {"meV_per_%_of_biaxial_strain": {"(0 0 1)": {"HSE06": -15, "DD-r²SCAN": -6, "r²SCAN": -8}, "(0 1 0)": {"HSE06": -305, "DD-r²SCAN": -312, "r²SCAN": -296}, "(1 0 0)": {"HSE06": -280, "DD-r²SCAN": -287, "r²SCAN": -273}}, "meV_per_%_of_strain_under_uniaxial_stress": {"[1 1 0]": {"HSE06": 31, "DD-r²SCAN": 35, "r²SCAN": 32}, "[1 -1 0]": {"HSE06": -41, "DD-r²SCAN": -40, "r²SCAN": -37}, "[1 0 -1]": {"HSE06": -58, "DD-r²SCAN": -60, "r²SCAN": -58}, "[1 0 1]": {"HSE06": -149, "DD-r²SCAN": -154, "r²SCAN": -143}, "[0 1 -1]": {"HSE06": -67, "DD-r²SCAN": -71, "r²SCAN": -69}, "[0 1 1]": {"HSE06": -123, "DD-r²SCAN": -127, "r²SCAN": -117}}}}], "agreement_of_the_methods": "Each of the defect's volumes and slopes has 3 methods. Of the 11 that aren't close to zero, they agree on every sign, and their range is a median 6% of the largest size.", "series_in_HSE06": {"hydrostatic_pressure": {"volume_change_%": [-1.5, 0.0, 1.5], "pressure_GPa": [2.66, 0.0, -2.47], "band_gap_eV": [2.734, 2.637, 2.543], "charge_+1": {"change_in_formation_energy_meV": [294, 0, -290], "the_same_at_the_conduction_band_meV": [391, 0, -385], "mean_distance_from_As_to_its_1_nearest_O_Å": [1.856, 1.856, 1.854]}}, "biaxial_strain_on_(0 0 1)_unless_another_is_named": {"strain_%": [-2.0, -1.0, 0.0, 1.0, 2.0], "stress_GPa": [-5.54, -2.7, 0.0, 2.56, 4.99], "volume_change_per_unit_strain": 1.02, "band_gap_eV": [2.72, 2.685, 2.637, 2.558, 2.467], "rise_of_the_valence_top_beyond_its_mean_slope_meV": [38, 15, 0, 13, 33], "charge_+1": {"plane": ["(0 0 1)", "(0 0 1)", null, "(0 1 0)", "(0 1 0)"], "change_in_formation_energy_meV": [54, 27, 0, -293, -582], "the_same_at_the_conduction_band_meV": [137, 75, 0, -373, -752], "mean_distance_from_As_to_its_1_nearest_O_Å": [1.848, 1.852, 1.856, 1.852, 1.848]}}, "uniaxial_stress_along_[1 1 0]_unless_another_is_named": {"strain_%": [-1.0, 0.0, 1.0], "stress_GPa": [-1.81, 0.0, 1.74], "volume_change_per_unit_strain": 0.35, "band_gap_eV": [2.654, 2.637, 2.612], "rise_of_the_valence_top_beyond_its_mean_slope_meV": [5, 0, 3], "charge_+1": {"direction": ["[1 1 0]", null, "[1 0 1]"], "change_in_formation_energy_meV": [-27, 0, -148], "the_same_at_the_conduction_band_meV": [-10, 0, -173], "mean_distance_from_As_to_its_1_nearest_O_Å": [1.854, 1.856, 1.852]}}}, "run_times": ["HSE06 relaxation and search for lower states of the perfect supercell, in the DFT code (160 atoms): 33 s on one H200.", "HSE06 relaxation and search for lower states, in the DFT code (160 atoms): 41 s on one H200.", "HSE06 relaxations and searches for lower states under strain of the perfect supercell, in the DFT code (160 atoms): 53 s on one H100.", "HSE06 relaxations and searches for lower states under strain of the perfect supercell, in the DFT code, 4 runs (160 atoms): 62 to 116 s each on one H200.", "HSE06 relaxations and searches for lower states under strain, in the DFT code (160 atoms): 235 s on one H200.", "DD-r²SCAN relaxation and search for lower states of the perfect supercell, in the DFT code (160 atoms): 50 s on one H100.", "DD-r²SCAN relaxation and search for lower states, in the DFT code (160 atoms): 54 s on one H200.", "r²SCAN relaxation and search for lower states of the perfect supercell, in the DFT code (160 atoms): 91 s on 16 vCPUs (AMD EPYC).", "r²SCAN relaxation and search for lower states, in the DFT code (160 atoms): 174 s on 16 vCPUs (AMD EPYC)."]}